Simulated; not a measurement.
{"series": "Ions by the loss of Cl from TaF2Clₙ, in the gas", "what_changes": "the number of Cl ligands, n", "about": "These values are gathered from the members' own records, and the series may have further members that aren't given here. A pair of members is compared in the methods that have both. The methods disagree on it if two put it in opposite orders, each by more than any stated margin, and it's otherwise too close to tell if one is within that margin. Signs are counted likewise. A percentage is null where the mean size is within the margin. Agreement between methods doesn't show that they're right.", "quantities": [{"quantity": "the threshold at 0 K of dissociative attachment, with the electron on what is lost, in eV", "methods_and_checks": ["A threshold is the least energy that an electron has to bring for the parts at rest, with no barrier or resonance calculated, and a negative one means that the step gives out energy. Single points in PySCF, in a triple-zeta basis with diffuse functions (quadruple zeta for CCSD(T)), on ωB97X-D3(BJ) structures, with a shared spin–orbit shift and, unless the value is vertical, zero-point energy. A member may never have been made. Each ion has the lowest form that any start reached. Other isomers weren't searched for, and may lie lower. Thresholds of attachment aren't checked against measurements."], "members": [{"member": "e⁻ + TaF2Cl2 → TaF2Cl + Cl⁻", "ωB97M-V": 0.59, "PBE0-D3(BJ)": 0.8, "r²SCAN-D4": 0.85, "B2GP-PLYP-D3(BJ)": 0.72, "CCSD(T)": 0.57}, {"member": "e⁻ + TaF2Cl3 → TaF2Cl2 + Cl⁻", "ωB97M-V": 0.35, "PBE0-D3(BJ)": 0.47, "r²SCAN-D4": 0.58, "B2GP-PLYP-D3(BJ)": 0.57, "CCSD(T)": 0.47}], "agreement": {"margin": 0.05, "all methods": {"on_each_member's_sign": {"agree": 2, "disagree": 0}, "on_each_pair's_order": {"agree": 1, "disagree": 0}}, "PBE0-D3(BJ) against ωB97M-V": {"on_each_member's_sign": {"agree": 2, "disagree": 0}, "on_each_pair's_order": {"agree": 1, "disagree": 0}, "mean_difference": 0.165, "mean_absolute_difference_as_percent_of_the_mean_size": 35.1, "mean_absolute_difference_in_changes_between_members_as_percent_of_their_mean_size": 37.5}, "r²SCAN-D4 against ωB97M-V": {"on_each_member's_sign": {"agree": 2, "disagree": 0}, "on_each_pair's_order": {"agree": 1, "disagree": 0}, "mean_difference": 0.245, "mean_absolute_difference_as_percent_of_the_mean_size": 52.1, "mean_absolute_difference_in_changes_between_members_as_percent_of_their_mean_size": 12.5}, "B2GP-PLYP-D3(BJ) against ωB97M-V": {"on_each_member's_sign": {"agree": 2, "disagree": 0}, "on_each_pair's_order": {"agree": 1, "disagree": 0}, "mean_difference": 0.175, "mean_absolute_difference_as_percent_of_the_mean_size": 37.2, "mean_absolute_difference_in_changes_between_members_as_percent_of_their_mean_size": 37.5}, "CCSD(T) against ωB97M-V": {"on_each_member's_sign": {"agree": 2, "disagree": 0}, "on_each_pair's_order": {"agree": 1, "disagree": 0}, "mean_difference": 0.05, "mean_absolute_difference_as_percent_of_the_mean_size": 14.9, "mean_absolute_difference_in_changes_between_members_as_percent_of_their_mean_size": 58.3}}}]}